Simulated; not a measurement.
{"material": "amorphous Ge₂₃Si₁₆As₇Se₂₉.₇S₂₄.₃", "family": "chalcogenide glasses", "design": {"Ge": 23, "As": 7, "Sb": 0, "Si": 16, "Ga": 0, "chalcogens": {"Se": 55, "S": 45}}, "nominal_atomic_percent": {"Ge": 23, "Si": 16, "As": 7, "Se": 29.7, "S": 24.3}, "method": "One small cell of this glass, which a learned potential quenched from the melt. r²SCAN-D3 in the DFT code relaxed the atoms without spin, in a cell whose volume the potential had set, and HSE06 was run on the result. A gap lies between a cell's highest filled and lowest empty levels at Γ. The gap without tail states leaves about four orbitals per hundred atoms out of each band. The formation energy is from the elements' crystals, with no correction. The quench is many orders of magnitude faster than any real melt's, and the glass has no hydrogen or pores, so a deposited film may be denser or lighter. This composition may crystallise or unmix when it is really melted. In tests r²SCAN-D3 lowered the potential's resting cells by 20 to 75 meV/atom, so the potential's structures are approximate.", "check_against_measurements": "None of these values has been checked against measurements.", "atoms_in_the_cell": {"As": 6, "Ge": 19, "S": 20, "Se": 24, "Si": 13}, "shows_crystalline_order": false, "formation_energy_ev_per_atom": -0.295, "r2scan_gap_ev": 0.705, "r2scan_gap_without_tail_states_ev": 1.948, "hse06_gap_ev": 1.088, "hse06_gap_without_tail_states_ev": 2.393, "relaxation": {"converged": true, "steps": 24, "energy_change_ev": -2.207, "largest_force_left_ev_per_angstrom": 0.035}, "structure_from_the_learned_potential": {"cubic_cell_side_angstrom": 13.246, "positions_angstrom": {"As": [[1.024, 3.139, 2.995], [10.46, 8.886, 0.238], [3.426, 1.353, 4.829], [2.908, 4.711, 2.75], [8.514, 12.047, 9.264], [2.039, 0.87, 2.911]], "Ge": [[7.117, 3.605, 3.574], [3.831, 0.923, 1.04], [6.571, 10.929, 8.057], [8.325, 7.03, 3.0], [2.751, 7.611, 6.934], [4.988, 12.645, 5.287], [11.297, 4.609, 11.249], [4.577, 3.35, 3.985], [7.034, 7.236, 8.258], [5.534, 10.203, 10.196], [3.247, 4.414, 10.246], [12.583, 10.129, 13.185], [7.424, 1.048, 8.635], [8.115, 9.654, 3.043], [4.462, 9.461, 6.828], [9.946, 10.681, 11.59], [0.613, 3.201, 0.589], [2.587, 5.95, 5.005], [9.255, 2.476, 0.042]], "S": [[10.734, 2.99, 1.796], [11.28, 6.865, 10.644], [4.993, 8.799, 4.63], [12.954, 1.503, 12.643], [11.029, 2.504, 5.395], [0.859, 1.855, 6.89], [8.626, 10.226, 5.222], [3.499, 10.957, 2.268], [10.234, 13.166, 2.891], [3.941, 6.347, 8.487], [2.637, 12.751, 12.843], [6.939, 11.642, 2.469], [9.333, 5.016, 12.784], [9.25, 12.63, 12.715], [1.513, 8.767, 3.623], [1.925, 0.905, 9.909], [10.108, 10.094, 2.065], [6.838, 1.409, 10.935], [12.192, 11.218, 11.297], [0.445, 5.32, 5.506]], "Se": [[7.235, 1.796, 1.757], [7.954, 0.67, 5.26], [8.171, 5.362, 9.32], [12.874, 5.348, 0.006], [9.349, 8.668, 8.285], [6.215, 7.942, 10.801], [1.365, 8.922, 13.217], [2.87, 2.994, 12.865], [13.06, 11.514, 1.81], [2.863, 11.219, 5.909], [8.189, 6.602, 5.398], [2.89, 6.386, 11.749], [10.665, 6.421, 2.737], [11.564, 1.706, 9.104], [11.438, 12.496, 6.263], [11.111, 5.372, 7.349], [4.262, 4.507, 6.037], [0.822, 4.379, 9.632], [5.268, 13.029, 7.871], [3.205, 9.708, 9.902], [6.827, 5.463, 2.026], [5.973, 11.417, 12.19], [0.683, 7.971, 8.11], [11.67, 8.503, 5.314]], "Si": [[12.655, 6.858, 6.591], [8.09, 0.058, 3.032], [12.039, 1.353, 6.897], [1.692, 1.155, 12.004], [10.217, 0.6, 4.907], [10.811, 4.947, 1.064], [1.566, 10.087, 1.913], [3.272, 9.868, 4.07], [10.052, 6.553, 8.981], [9.453, 8.422, 5.947], [0.534, 2.245, 8.975], [7.631, 12.754, 11.353], [3.998, 7.591, 10.235]]}}, "structure_relaxed_by_dft": {"cubic_cell_side_angstrom": 13.246, "positions_angstrom": {"As": [[1.226, 2.84, 3.197], [9.844, 9.61, 12.782], [3.483, 1.055, 4.797], [3.136, 4.478, 3.088], [8.396, 12.451, 9.385], [2.128, 0.582, 2.843]], "Ge": [[7.291, 3.698, 3.755], [3.862, 0.594, 0.97], [6.89, 10.933, 8.006], [8.273, 7.15, 2.886], [3.154, 7.341, 6.89], [4.917, 12.262, 5.352], [11.581, 4.632, 11.374], [4.823, 3.031, 4.231], [6.92, 7.215, 8.263], [5.816, 10.213, 10.177], [3.395, 4.29, 10.389], [12.255, 10.366, 12.748], [6.803, 1.368, 8.695], [8.157, 9.812, 2.9], [4.644, 9.332, 6.281], [9.85, 11.736, 11.316], [0.79, 3.227, 0.818], [2.796, 5.326, 5.408], [10.026, 2.255, 1.178]], "S": [[10.802, 3.777, 2.87], [10.973, 6.88, 10.806], [4.925, 8.468, 4.074], [13.039, 1.622, 12.821], [10.457, 2.537, 5.958], [0.537, 2.005, 7.011], [8.89, 10.212, 5.03], [3.348, 10.63, 1.712], [10.072, 13.238, 3.305], [4.343, 6.218, 8.647], [2.639, 12.622, 12.58], [6.769, 11.679, 2.603], [9.594, 4.312, 13.036], [8.969, 0.22, 12.509], [1.477, 8.339, 2.938], [1.84, 0.977, 9.882], [9.755, 10.637, 1.504], [6.042, 1.514, 10.91], [12.088, 11.839, 11.05], [0.495, 5.352, 5.234]], "Se": [[7.407, 1.951, 1.846], [7.548, 0.669, 5.394], [8.174, 5.202, 8.948], [12.963, 5.406, 0.264], [9.459, 8.624, 8.173], [6.541, 7.912, 10.781], [0.856, 8.874, 12.592], [2.981, 2.879, 12.953], [12.957, 11.354, 1.567], [2.661, 10.72, 5.415], [8.527, 6.593, 5.196], [3.332, 6.253, 11.965], [10.483, 7.293, 1.858], [11.486, 1.878, 9.484], [11.155, 12.562, 6.667], [11.351, 5.378, 7.464], [4.444, 3.897, 6.489], [0.961, 4.494, 9.805], [5.106, 12.749, 7.952], [3.474, 9.589, 10.027], [6.76, 5.577, 2.08], [6.132, 11.295, 12.29], [1.079, 7.852, 7.951], [11.921, 8.491, 5.331]], "Si": [[12.901, 6.776, 6.55], [7.927, 0.133, 3.187], [11.748, 1.453, 7.269], [1.715, 1.117, 11.991], [9.841, 0.606, 5.348], [10.824, 5.134, 1.308], [1.365, 9.809, 1.368], [3.182, 9.498, 3.525], [10.052, 6.486, 8.95], [9.727, 8.41, 5.837], [0.456, 2.403, 9.117], [7.215, 13.06, 11.331], [4.268, 7.512, 10.39]]}}, "run_times": ["a learned potential's quench at 0.5 K/ps in LAMMPS, 4 melts to a run, 4 runs (399 to 400 atoms): 4,728 to 6,853 s each on 4 vCPUs (AMD EPYC, Intel Xeon).", "a learned potential's quench of 6 small cells in LAMMPS (82 atoms): 358 s on 4 vCPUs (AMD EPYC).", "r²SCAN-D3 relaxation, 6 runs (77 to 83 atoms): 83 to 392 s each on 16 vCPUs (AMD EPYC, Intel Xeon).", "r²SCAN-D3 single point, 6 runs (77 to 83 atoms): 11 to 19 s each on 16 vCPUs (AMD EPYC, Intel Xeon).", "HSE06 single point, 6 runs (77 to 83 atoms): 22 to 50 s each on 16 vCPUs (AMD EPYC, Intel Xeon)."]}